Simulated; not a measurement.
{"series": "Pairs of Cl on a site of O with a defect between the sites in monoclinic ZrO2, at the charge +2", "what_changes": "the partner", "about": "These values are gathered from the members' own records, and the series may have further members that aren't given here. A pair of members is compared in the methods that have both. The methods disagree on it if two put it in opposite orders, each by more than any stated margin, and it's otherwise too close to tell if one is within that margin. Signs are counted likewise. A percentage is null where the mean size is within the margin. Agreement between methods doesn't show that they're right.", "quantities": [{"quantity": "the relaxation volume with the Fermi level tied to the conduction band's edge, in Å³", "methods_and_checks": ["Plane-wave PAW DFT, from supercells' stresses, with each method on its own lattice. Against measurements, and as a share of their mean size, HSE06 missed the volumes of 12 dopants in Si, Ge, GaAs and diamond by 20% on average, the pressure shifts of 16 levels in Si, Ge, GaAs and InP by 19%, and the traceless dipoles of 6 defects in Si and diamond by 26%, with every clear sign right. Most of those levels' shifts are largely the band's own. No other host was checked, and so no oxide or nitride."], "members": [{"member": "an interstitial F", "HSE06": 14.4, "DD-r²SCAN": 19.4, "r²SCAN": 20.0}, {"member": "an interstitial H", "HSE06": 4.7, "DD-r²SCAN": 2.1, "r²SCAN": 2.5}], "agreement": {"margin": 0.7, "all methods": {"on_each_member's_sign": {"agree": 2, "disagree": 0}, "on_each_pair's_order": {"agree": 1, "disagree": 0}}, "DD-r²SCAN against HSE06": {"on_each_member's_sign": {"agree": 2, "disagree": 0}, "on_each_pair's_order": {"agree": 1, "disagree": 0}, "mean_difference": 1.2, "mean_absolute_difference_as_percent_of_the_mean_size": 39.8, "mean_absolute_difference_in_changes_between_members_as_percent_of_their_mean_size": 78.4}, "r²SCAN against HSE06": {"on_each_member's_sign": {"agree": 2, "disagree": 0}, "on_each_pair's_order": {"agree": 1, "disagree": 0}, "mean_difference": 1.7, "mean_absolute_difference_as_percent_of_the_mean_size": 40.8, "mean_absolute_difference_in_changes_between_members_as_percent_of_their_mean_size": 80.4}}}]}